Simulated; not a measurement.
{"material": "R-3m NaHoS₂(0001) on Pmn2₁ Cu₂CdSiSe₄(010)", "family": "junctions of semiconductors and insulators", "design": {"substrate": "Cu2CdSiSe4", "film": "NaHoS2", "fit": 1}, "method": "One abrupt interface between two stoichiometric slabs in vacuum, at 0 K, with the film strained to the substrate. Indices are on the axes of each space group's standard setting. Each crystal was relaxed beforehand in r²SCAN+rVV10 in VASP. The learned potential PET-MAD ranked its faces and endings, and with D3 chose the arrangement, and but for magnetic metals and some other magnets set the film's thinning and inner displacements and each slab's far face, which DFT holds as they are. r²SCAN+rVV10 in our DFT code (PAW, 480 eV, dipole correction) relaxed up to 6 Å on each side of the interface, and the same atoms of each slab alone, for up to three pairs of endings. The values are those of the pair with the highest work of separation less the cost of its two cuts, which is the potential's less what the bare slabs gain in DFT. Band edges are those of the unstrained bulk crystals in HSE06, plus any spin–orbit shift from r²SCAN in VASP, lined up by the atoms' potentials in each slab's middle, and followed to the interface along any field there.", "check_against_measurements": {"summary": "The valence offsets were compared with published measurements on 103 pairs, whatever face was measured, and the conduction offsets on 40, many of them derived from measured gaps. They were 0.91 and 0.93 eV off (root mean square). Half of the valence offsets were within 0.38 eV, but 19 missed by over 1 eV, and the worst by 3.9 eV. Sorted afterwards, those with a face that is said to be made neutral by a partly filled plane, or with a warning of a field, did no better than predicting no change, and those with a gap of over 6 eV were about 1.2 eV off. The work and the dipole are unchecked. About a fifth of the library was added after this comparison: most of its magnets, ordered alloys and semimetals, every crystal of over 24 atoms, and those with Pr, Nd or a noble gas.", "properties": {"valence offset": {"bar": "missed, with a mean error in a change of 0.92 eV, against a bar of 0.35 and 1.76 for predicting no change", "least_change_taken_as_resolved": "0.95 eV"}, "conduction offset": {"bar": "missed, with a mean error in a change of 0.70 eV, against a bar of 0.35 and 1.42 for predicting no change", "least_change_taken_as_resolved": "0.95 eV"}}}, "known_limit": "Where our DFT code holds a lanthanide's 4f shell in the core, it uses pslibrary's PAW files with an added f projector. That projector was set by agreement with VASP, so a repeat in VASP isn't wholly independent.", "warnings": ["The 4f electrons of Ho are held in the core, as for a trivalent atom, by pslibrary's PAW files with an added f projector that was set by agreement with VASP.", "Nothing tests how far the two crystals would react in time, or whether this interface could be grown. Other faces, endings or oxygen contents can give very different values."], "caution": "Some of these results are doubtful; see the notes after them.", "substrate": {"formula": "Cu2CdSiSe4", "space_group": "Pmn2_1", "lattice_lengths_A": [7.989, 6.775, 6.556], "face": "(010)", "cells_in_the_ending": 1, "outer_planes_before_relaxing": "Cu₂Se₂, SiSe at 1.0 Å, CdSe at 1.3 Å", "on_the_relaxed_bare_face": "each element's outermost atom lies at a depth of 0.0 Å for Se, 0.8 Å for Cu, 1.1 Å for Si and 1.3 Å for Cd", "hse06_gap_eV": 1.57, "r2scan_rvv10_gap_without_spin_orbit_coupling_eV": 0.8, "spin_orbit_coupling_included": true, "bare_ionisation_energy_eV": 5.58, "bare_electron_affinity_eV": 4.01}, "film": {"formula": "NaHoS2", "space_group": "R-3m", "lattice_lengths_A": [3.932, 3.932, 19.651], "face": "(0001)", "cells_in_the_ending": 2, "outer_planes_before_relaxing": "Na, S₂ at 1.8 Å", "on_the_relaxed_bare_face": "each element's outermost atom lies at a depth of 0.0 Å for Na, 1.4 Å for S and 2.9 Å for Ho", "note": "The lattice lengths are the unstrained crystal's, and the bare levels the strained film's.", "hse06_gap_eV": 3.11, "r2scan_rvv10_gap_without_spin_orbit_coupling_eV": 2.61, "spin_orbit_coupling_included": true, "bare_ionisation_energy_eV": 3.53, "bare_electron_affinity_eV": 0.42}, "fit": "4 cells of NaHoS₂(0001) on 1 of Cu₂CdSiSe₄(010), with [1-100] along [001], in 52.4 Å² and 112 atoms; the film is strained by +1.6% and −3.7% in the plane and +1.0% along its normal", "values": {"valence_offset_eV": 1.15, "conduction_offset_eV": 2.69, "work_of_separation_J_per_m2": 0.32, "shortest_distance_across_A": 3.01, "interface_dipole_eV": -0.9, "alignment": "staggered (type II), with the lower conduction edge in Cu₂CdSiSe₄ and the higher valence edge in NaHoS₂"}, "standard_errors": {"valence_offset_eV": 0.2, "conduction_offset_eV": 0.2, "interface_dipole_eV": 0.2}, "definitions": {"valence_offset_eV": "The film's valence edge less the substrate's.", "conduction_offset_eV": "The film's conduction edge less the substrate's.", "work_of_separation_J_per_m2": "The energy to part the interface into two relaxed slabs, with the film still strained.", "shortest_distance_across_A": "The shortest distance between an atom of the substrate and one of the film.", "interface_dipole_eV": "How far joining raises the film's levels against the substrate's, from where a common vacuum level puts them.", "standard_errors": "Rough allowances for tied endings, a field in a slab, charge in r²SCAN's bands or a semimetal's gap on the k-mesh. They aren't statistical, and leave out the method's own error."}, "search": ["the learned potential PET-MAD, with D3's dispersion, relaxed 32 placings, and has a work of separation of 0.48 J/m² for this one", "Cu₂CdSiSe₄ ends, before relaxing and in one cell of its face, in Cu₂Se₂, SiSe at 1.0 Å, CdSe at 1.3 Å", "NaHoS₂(0001) is made neutral by a partly filled outer plane, and ends, before relaxing and in 2 cells of its face, in Na, S₂ at 1.8 Å", "the potential has no spin, and was given Y in place of Ho"], "other_endings": [], "bonding": "shortest distance across 3.01 Å (Na–Se, the film's atom first); contacts within 1.17 times their covalent radii and 0.7 Å of both atoms' shortest: Na–Se 3.8 per nm² at 3.01–3.02 Å, Na–Cu 3.8 per nm² at 3.21 Å", "structure": {"cell_A": [[6.556, 0.0, 0.0], [0.0, 7.989, 0.0], [0.0, 0.0, 60.48]], "symbols": "Se Se Cu Cu Se Si Cd Se Se Cd Si Se Cu Cu Se Se Se Se Cu Cu Se Si Cd Se Se Cd Si Se Cu Cu Se Se Se Se Cu Cu Se Si Cd Se Se Cd Si Se Cu Cu Se Se Se Se Cu Cu Se Si Cd Se Se Cd Si Se Cu Cu Se Se Na S S Ho Ho S S Na Na S S Ho Ho S S Na Na S S Ho Ho S S Na Na S S Ho Ho S S Na Na S S Ho Ho S S Na Na S S Ho Ho S S Na", "substrate_atoms": 64, "positions_from_the_learned_potential_A": [[5.72, 2.19, 7.22], [5.72, 5.81, 7.22], [3.56, 2.04, 8.05], [3.55, 5.95, 8.06], [2.25, 3.99, 8.05], [6.5, 4.0, 8.37], [6.41, 0.01, 8.56], [2.56, 7.99, 8.66], [5.91, 4.0, 10.61], [3.24, 3.99, 10.55], [3.23, 0.0, 10.84], [5.52, 0.0, 11.04], [0.0, 2.01, 11.79], [0.0, 5.98, 11.79], [2.39, 1.82, 11.92], [2.39, 6.17, 11.92], [5.67, 2.17, 14.04], [5.67, 5.81, 14.04], [3.28, 1.99, 14.17], [3.28, 6.0, 14.17], [2.24, 3.99, 14.97], [6.5, 3.99, 15.17], [6.53, 0.0, 15.34], [2.63, 0.0, 15.36], [5.9, 3.99, 17.38], [3.25, 3.99, 17.4], [3.23, 0.0, 17.57], [5.52, 0.0, 17.77], [0.0, 2.01, 18.57], [0.0, 5.98, 18.57], [2.39, 1.82, 18.69], [2.39, 6.17, 18.69], [5.67, 2.17, 20.82], [5.67, 5.81, 20.82], [3.28, 1.99, 20.95], [3.28, 6.0, 20.95], [2.24, 3.99, 21.74], [6.5, 3.99, 21.94], [6.53, 0.0, 22.11], [2.63, 0.0, 22.13], [5.9, 3.99, 24.16], [3.25, 3.99, 24.18], [3.23, 0.0, 24.35], [5.52, 0.0, 24.55], [0.0, 2.01, 25.34], [0.0, 5.98, 25.34], [2.39, 1.82, 25.47], [2.39, 6.17, 25.47], [5.67, 2.17, 27.59], [5.67, 5.81, 27.59], [3.29, 1.96, 27.71], [3.28, 6.02, 27.71], [2.24, 3.99, 28.44], [6.52, 3.99, 28.66], [6.54, 0.0, 28.94], [2.64, 7.98, 28.9], [5.84, 3.99, 30.87], [3.12, 4.0, 30.89], [3.22, 0.01, 31.11], [5.54, 7.98, 31.51], [0.27, 1.95, 31.47], [0.28, 6.02, 31.47], [2.46, 1.83, 32.27], [2.46, 6.18, 32.27], [5.07, 1.99, 53.26], [2.86, 1.99, 51.84], [6.15, 7.98, 51.89], [0.67, 1.98, 50.33], [3.91, 7.98, 50.31], [5.01, 1.99, 48.78], [1.7, 7.98, 48.77], [6.07, 7.98, 46.99], [2.79, 1.99, 46.99], [3.91, 7.98, 45.21], [0.63, 1.99, 45.21], [1.7, 7.98, 43.69], [4.98, 1.99, 43.69], [6.05, 7.98, 42.16], [2.77, 1.99, 42.16], [0.61, 1.99, 40.38], [3.89, 7.98, 40.38], [4.94, 1.99, 38.64], [1.69, 7.98, 38.64], [2.72, 1.99, 37.06], [6.04, 7.98, 37.09], [0.52, 1.98, 35.57], [3.8, 7.98, 35.58], [4.87, 1.94, 34.05], [5.07, 5.98, 53.26], [2.86, 5.98, 51.84], [6.15, 3.98, 51.89], [0.67, 5.98, 50.33], [3.91, 3.98, 50.31], [5.01, 5.98, 48.78], [1.7, 3.98, 48.77], [6.07, 3.98, 46.99], [2.79, 5.98, 46.99], [3.91, 3.98, 45.21], [0.63, 5.98, 45.21], [1.7, 3.98, 43.69], [4.98, 5.98, 43.69], [6.05, 3.98, 42.16], [2.77, 5.98, 42.16], [0.61, 5.98, 40.38], [3.89, 3.98, 40.38], [4.94, 5.98, 38.63], [1.68, 3.98, 38.64], [2.72, 5.97, 37.06], [6.03, 3.98, 37.07], [0.52, 5.98, 35.57], [3.8, 3.98, 35.52], [4.87, 6.01, 34.05]], "relaxed_positions_A": [[5.72, 2.19, 7.22], [5.72, 5.81, 7.22], [3.56, 2.04, 8.05], [3.55, 5.95, 8.06], [2.25, 3.99, 8.05], [6.5, 4.0, 8.37], [6.41, 0.01, 8.56], [2.56, 7.99, 8.66], [5.91, 4.0, 10.61], [3.24, 3.99, 10.55], [3.23, 0.0, 10.84], [5.52, 0.0, 11.04], [0.0, 2.01, 11.79], [0.0, 5.98, 11.79], [2.39, 1.82, 11.92], [2.39, 6.17, 11.92], [5.67, 2.17, 14.04], [5.67, 5.81, 14.04], [3.28, 1.99, 14.17], [3.28, 6.0, 14.17], [2.24, 3.99, 14.97], [6.5, 3.99, 15.17], [6.53, 0.0, 15.34], [2.63, 0.0, 15.36], [5.9, 3.99, 17.38], [3.25, 3.99, 17.4], [3.23, 0.0, 17.57], [5.52, 0.0, 17.77], [0.0, 2.01, 18.57], [0.0, 5.98, 18.57], [2.39, 1.82, 18.69], [2.39, 6.17, 18.69], [5.67, 2.17, 20.82], [5.67, 5.81, 20.82], [3.28, 1.99, 20.95], [3.28, 6.0, 20.95], [2.24, 3.99, 21.74], [6.5, 3.99, 21.94], [6.53, 0.0, 22.11], [2.63, 0.0, 22.13], [5.9, 3.99, 24.16], [3.25, 3.99, 24.18], [3.23, 0.0, 24.35], [5.52, 0.0, 24.55], [0.0, 2.01, 25.34], [0.0, 5.98, 25.34], [2.39, 1.82, 25.47], [2.39, 6.17, 25.47], [5.67, 2.17, 27.59], [5.67, 5.81, 27.59], [3.28, 1.98, 27.72], [3.28, 6.01, 27.72], [2.25, 3.99, 28.49], [6.52, 3.99, 28.69], [6.53, 0.0, 28.94], [2.63, 7.99, 28.89], [5.83, 3.99, 30.9], [3.1, 4.0, 31.0], [3.2, -0.0, 31.13], [5.53, 7.99, 31.46], [0.26, 1.96, 31.54], [0.26, 6.02, 31.54], [2.44, 1.8, 32.31], [2.44, 6.19, 32.31], [5.07, 1.98, 53.22], [2.86, 1.99, 51.8], [6.15, 7.98, 51.84], [0.67, 1.98, 50.28], [3.91, 7.97, 50.26], [5.01, 1.99, 48.74], [1.7, 7.98, 48.73], [6.07, 7.98, 46.95], [2.79, 1.99, 46.95], [3.91, 7.98, 45.16], [0.63, 1.98, 45.16], [1.7, 7.98, 43.64], [4.98, 1.99, 43.64], [6.05, 7.98, 42.12], [2.77, 1.99, 42.12], [0.61, 1.99, 40.33], [3.89, 7.98, 40.33], [4.95, 1.99, 38.54], [1.69, 7.98, 38.55], [2.72, 1.99, 37.03], [6.04, 7.98, 37.02], [0.54, 1.99, 35.5], [3.79, 7.98, 35.52], [4.87, 1.96, 34.09], [5.07, 5.98, 53.22], [2.86, 5.98, 51.8], [6.15, 3.98, 51.84], [0.67, 5.98, 50.28], [3.91, 3.98, 50.26], [5.01, 5.98, 48.74], [1.7, 3.98, 48.73], [6.07, 3.98, 46.95], [2.79, 5.98, 46.95], [3.91, 3.98, 45.16], [0.63, 5.98, 45.16], [1.7, 3.98, 43.64], [4.98, 5.98, 43.64], [6.05, 3.98, 42.12], [2.77, 5.98, 42.12], [0.61, 5.98, 40.33], [3.89, 3.98, 40.33], [4.95, 5.98, 38.54], [1.68, 3.98, 38.55], [2.72, 5.98, 37.03], [6.04, 3.98, 37.01], [0.54, 5.98, 35.5], [3.79, 3.98, 35.47], [4.87, 6.01, 34.09]], "largest_force_eV_per_A": 0.014}, "notes_on_the_results": {"warnings": ["NaHoS₂'s bare levels, and so the dipole, are those of its partly filled plane, and may be far from a real surface's. So may the line-up, where the crystals hardly bond.", "In r²SCAN's narrower gaps the two crystals' bands overlap, so charge that passes between them may make the offsets too small."]}, "run_times": ["structure search with the learned potential PET-MAD and D3 (112 atoms): 230 s on 16 vCPUs (AMD EPYC).", "r²SCAN+rVV10 potentials and edges of a bulk crystal in our DFT code, 2 runs (4 to 16 atoms): 4 to 9 s each on 16 vCPUs (AMD EPYC).", "HSE06 band edges of a bulk crystal in our DFT code (16 atoms): 16 s on 16 vCPUs (AMD EPYC).", "HSE06 band edges of a bulk crystal in our DFT code (4 atoms): 23 s on 16 vCPUs (Intel Xeon).", "r²SCAN+rVV10 relaxation of a slab in our DFT code, 3 runs (48 to 112 atoms): 33 to 1,100 s each on 16 vCPUs (AMD EPYC, Intel Xeon).", "r²SCAN+rVV10 single point of a slab in our DFT code, 3 runs (48 to 112 atoms): 45 to 290 s each on 16 vCPUs (AMD EPYC)."]}